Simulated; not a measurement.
{"series": "Core-level shifts of the host's atoms around an interstitial guest next to a vacancy of Hf in monoclinic HfO₂", "what_changes": "the guest and the charge, and with them at times the shape or the kind of site", "about": "These values are gathered from the members' own records, and the series may have further members that aren't given here. A pair of members is compared in the methods that have both. The methods disagree on it if two put it in opposite orders, each by more than any stated margin, and it's otherwise too close to tell if one is within that margin. Signs are counted likewise. A percentage is null where the mean size is within the margin. Agreement between methods doesn't show that they're right.", "quantities": [{"quantity": "the O 1s shift of any O that is bonded to H, or else of the defect's own O, or else of the one whose bonds it changes most, or if our count of bonds finds none, of the one within 5.5 Å that has the largest initial-state shift, against its own site in the perfect crystal (or, if it's on none, the mean of the sites), in eV", "methods_and_checks": ["Each is a ΔSCF shift in VASP, with a whole core hole, on r²SCAN's structure in a cell of 144 sites, and is positive for a higher binding energy. A small v is a vacancy. This method missed its lab check: r²SCAN's shifts of hosts' atoms were a mean 56% off those measured for the same bonds at surfaces, at interfaces and in films, mostly too large at charged defects and too small at neutral ones, and its shifts of guests were 89% off. That of Si–H in silicon had the wrong sign, and no metal's line was checked."], "members": [{"member": "v_Hf–H_i(-1)", "note": "The O is on or near a site of its own, 1.0 Å from the nearest part of the defect, and has 1 H at 0.97 Å and 2 Hf at 2.07 to 2.14 Å. Another O's initial-state shift in r²SCAN is the other way, -0.94 eV against this one's +0.56.", "r²SCAN": 1.28, "HSE06": 1.28, "PBEsol": 1.15}, {"member": "v_Hf–H_i(-3)", "note": "The O is on or near a site of its own, 1.0 Å from the nearest part of the defect, and has 1 H at 0.99 Å and 2 Hf at 2.07 to 2.15 Å. Another O shifts the other way, by -1.37 eV in r²SCAN.", "r²SCAN": 0.51, "HSE06": 0.49, "PBEsol": 0.41}, {"member": "v_Hf–Li_i(-1)", "note": "The O is on or near a site of its own, 2.1 Å from the nearest part of the defect, and has 1 O at 1.49 Å, 1 Li at 2.09 Å and 1 Hf at 2.15 Å. Another O's initial-state shift in r²SCAN is the other way, -0.85 eV against this one's +1.49.", "r²SCAN": 1.6, "HSE06": 1.69, "PBEsol": 1.48}], "agreement": {"margin": 0.1, "all methods": {"on_each_member's_sign": {"agree": 3, "disagree": 0}, "on_each_pair's_order": {"agree": 3, "disagree": 0}}, "HSE06 against r²SCAN": {"on_each_member's_sign": {"agree": 3, "disagree": 0}, "on_each_pair's_order": {"agree": 3, "disagree": 0}, "mean_difference": 0.0233, "mean_absolute_difference_as_percent_of_the_mean_size": 3.2, "mean_absolute_difference_in_changes_between_members_as_percent_of_their_mean_size": 10.1}, "PBEsol against r²SCAN": {"on_each_member's_sign": {"agree": 3, "disagree": 0}, "on_each_pair's_order": {"agree": 3, "disagree": 0}, "mean_difference": -0.117, "mean_absolute_difference_as_percent_of_the_mean_size": 10.3, "mean_absolute_difference_in_changes_between_members_as_percent_of_their_mean_size": 2.8}}}, {"quantity": "the Hf 4f shift of the defect's own Hf, or else of the one whose bonds it changes most, or if our count of bonds finds none, of the one within 5.5 Å that has the largest initial-state shift, against its own site in the perfect crystal (or, if it's on none, the mean of the sites), in eV", "methods_and_checks": ["Each is a ΔSCF shift in VASP, with a whole core hole, on r²SCAN's structure in a cell of 144 sites, and is positive for a higher binding energy. A small v is a vacancy. This method missed its lab check: r²SCAN's shifts of hosts' atoms were a mean 56% off those measured for the same bonds at surfaces, at interfaces and in films, mostly too large at charged defects and too small at neutral ones, and its shifts of guests were 89% off. That of Si–H in silicon had the wrong sign, and no metal's line was checked. In our tests on a few gas molecules, this PAW file for Hf, with its frozen core, made Hf 4f shifts from the HfO₂ molecule's line about 0.3 eV (19%) larger than all-electron ΔSCF's in PySCF."], "members": [{"member": "v_Hf–H_i(-1)", "note": "The Hf is on or near a site of its own, 3.5 Å from the nearest part of the defect, and has 6 O at 2.03 to 2.21 Å.", "r²SCAN": -0.13, "HSE06": -0.11, "PBEsol": -0.12}, {"member": "v_Hf–H_i(-3)", "note": "The Hf is on or near a site of its own, 2.9 Å from the nearest part of the defect, and has 7 O at 1.94 to 2.38 Å. It was chosen for its initial-state shift.", "r²SCAN": -0.96, "HSE06": -0.99, "PBEsol": -0.93}, {"member": "v_Hf–Li_i(-1)", "note": "The Hf is on or near a site of its own, 3.7 Å from the nearest part of the defect, and has 6 O at 2.04 to 2.21 Å.", "r²SCAN": -0.08, "HSE06": -0.07, "PBEsol": -0.07}], "agreement": {"margin": 0.1, "all methods": {"on_each_member's_sign": {"agree": 2, "disagree": 0, "too_close_to_tell": 1}, "on_each_pair's_order": {"agree": 2, "disagree": 0, "too_close_to_tell": 1}}, "HSE06 against r²SCAN": {"on_each_member's_sign": {"agree": 2, "disagree": 0, "too_close_to_tell": 1}, "on_each_pair's_order": {"agree": 2, "disagree": 0, "too_close_to_tell": 1}, "mean_difference": 0.0, "mean_absolute_difference_as_percent_of_the_mean_size": 5.1, "mean_absolute_difference_in_changes_between_members_as_percent_of_their_mean_size": 5.7}, "PBEsol against r²SCAN": {"on_each_member's_sign": {"agree": 2, "disagree": 0, "too_close_to_tell": 1}, "on_each_pair's_order": {"agree": 2, "disagree": 0, "too_close_to_tell": 1}, "mean_difference": 0.0167, "mean_absolute_difference_as_percent_of_the_mean_size": 4.3, "mean_absolute_difference_in_changes_between_members_as_percent_of_their_mean_size": 2.3}}}]}